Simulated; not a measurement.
{"material": "Pm-3m TmIn₃(110) on Pnma SrHfO₃(001)", "family": "metals on semiconductors and insulators", "design": {"substrate": "SrHfO3", "film": "TmIn3", "fit": 1}, "method": "One abrupt interface between two stoichiometric slabs in vacuum, at 0 K, with the film strained to the substrate. Indices are on the axes of each space group's standard setting. Each crystal was relaxed beforehand in r²SCAN+rVV10 in VASP. The learned potential PET-MAD ranked its faces and endings, and with D3 chose the arrangement, and but for magnetic metals and some other magnets set the film's thinning and inner displacements and each slab's far face, which DFT holds as they are. r²SCAN+rVV10 in our DFT code (PAW, 480 eV, dipole correction) relaxed up to 6 Å on each side of the interface, and the same atoms of each slab alone, for up to three pairs of endings. The values are those of the pair with the highest work of separation less the cost of its two cuts, which is the potential's less what the bare slabs gain in DFT. Band edges are those of the unstrained bulk crystals in HSE06, plus any spin–orbit shift from r²SCAN in VASP, lined up by the atoms' potentials in each slab's middle, and followed to the interface along any field there.", "check_against_measurements": {"summary": "The barriers were compared with published measurements on 249 pairs, whatever face was measured and with a pair's two barriers related by its measured gap, and were 0.45 eV off for electrons and 0.53 for holes (root mean square), with the largest misses on wide gaps. Their differences between two substrates under one metal beat predicting none, though for electrons only narrowly without the gaps of over 5 eV, but those between two metals on one substrate didn't: they were 0.44 eV off against 0.38, though 70% of those measured at 0.2 eV or more had the right sign. The works were compared with those of 62 pairs, mostly from liquid drops on ceramics or glass and then raised by 28% (the median by which the solid metals' calculated surface energies exceed their liquids' measured surface tensions), and were 0.76 J/m² too high on average, most of all on nitrides, SiC and diamond, and their differences were worse than predicting none (1.04 against 0.54 J/m²). The dipole is unchecked. Where two metals' barriers were calculated to differ by 0.65 eV or more, the measured difference was typically a third of that, so a ranking of metals is the calculation's, and may not hold in real contacts. The 25 electron barriers that were calculated at 0.6 eV or less, with 1.5 eV or more for holes, were 0.5 eV too low on average. About a fifth of the library was added after this comparison: most of its magnets, ordered alloys and semimetals, every crystal of over 24 atoms, and those with Pr, Nd or a noble gas. Eleven electron barriers with those metals, seven of them Cr's, were then 0.77 eV off, or 0.43 without Cr on BN, which was 2.2 eV too low. Three more were stopped unfinished.", "properties": {"electron barrier": {"bar": "missed, with an error in a change of substrate of 0.63 eV, against a bar of 0.40 and 1.31 for predicting no change", "least_change_taken_as_resolved": "0.65 eV"}, "hole barrier": {"bar": "missed, with an error in a change of substrate of 0.80 eV, against a bar of 0.40 and 1.71 for predicting no change", "least_change_taken_as_resolved": "0.8 eV"}}, "failed": {"a barrier's change between two metals on one substrate": "an error of 0.44 eV, against a bar of 0.40 and 0.38 for predicting no change", "work of separation": "an error in a change of 1.04 J/m², against a bar of 0.45 and 0.54 for predicting no change"}}, "known_limit": "Against measurements of liquid metals on crystals with a gap, this method's works of separation did worse than predicting no change. They are those of ideal, clean faces, and can be many times the measured ones, above all on diamond, SiC and nitrides. Where our DFT code holds a lanthanide's 4f shell in the core, it uses pslibrary's PAW files with an added f projector. That projector was set by agreement with VASP, so a repeat in VASP isn't wholly independent.", "warnings": ["The 4f electrons of Tm are held in the core, as for a trivalent atom, by pslibrary's PAW files with an added f projector that was set by agreement with VASP.", "Nothing tests how far the two crystals would react in time, or whether this interface could be grown. Other faces, endings or oxygen contents can give very different values."], "caution": "Some of these results are doubtful; see the notes after them.", "substrate": {"formula": "SrHfO3", "space_group": "Pnma", "lattice_lengths_A": [5.779, 8.146, 5.761], "face": "(001)", "cells_in_the_ending": 1, "outer_planes_before_relaxing": "O, O at 0.4 Å, O at 1.2 Å, Sr₂Hf₂ at 1.6 Å (the cut goes through a plane of O₂, and leaves it partly filled, with O)", "on_the_relaxed_bare_face": "each element's outermost atom lies at a depth of 0.0 Å for O, 0.9 Å for Sr and 1.0 Å for Hf", "hse06_gap_eV": 5.74, "r2scan_rvv10_gap_without_spin_orbit_coupling_eV": 4.77, "spin_orbit_coupling_included": true, "bare_ionisation_energy_eV": 7.42, "bare_electron_affinity_eV": 1.68}, "film": {"formula": "TmIn3", "space_group": "Pm-3m", "lattice_lengths_A": [4.554, 4.554, 4.554], "face": "(110)", "cells_in_the_ending": 1, "outer_planes_before_relaxing": "TmIn, In₂ at 1.6 Å", "on_the_relaxed_bare_face": "each element's outermost atom lies at a depth of 0.0 Å for In and 0.3 Å for Tm", "note": "The lattice lengths are the unstrained crystal's, and the bare levels the strained film's.", "bare_work_function_eV": 3.72}, "fit": "3 cells of TmIn₃(110) on 2 of SrHfO₃(001), with [1-11] along [010], in 94.2 Å² and 188 atoms; the film is strained by +3.6% and +3.3% in the plane and −1.9% along its normal", "values": {"electron_barrier_eV": 1.19, "hole_barrier_eV": 4.56, "work_of_separation_J_per_m2": 1.69, "shortest_distance_across_A": 2.08, "interface_dipole_eV": 0.85}, "standard_errors": {}, "definitions": {"electron_barrier_eV": "The substrate's conduction edge less the Fermi level.", "hole_barrier_eV": "The Fermi level less the substrate's valence edge.", "work_of_separation_J_per_m2": "The energy to part the interface into two relaxed slabs, with the film still strained.", "shortest_distance_across_A": "The shortest distance between an atom of the substrate and one of the film.", "interface_dipole_eV": "How far joining raises the film's levels against the substrate's, from where a common vacuum level puts them."}, "search": ["the learned potential PET-MAD, with D3's dispersion, relaxed 48 placings of 4 pairs of endings, and has a work of separation of 1.58 J/m² for this one", "SrHfO₃ ends, before relaxing and in one cell of its face, in O, O at 0.4 Å, O at 1.2 Å, Sr₂Hf₂ at 1.6 Å (the cut goes through a plane of O₂, and leaves it partly filled, with O)", "TmIn₃ ends, before relaxing and in one cell of its face, in TmIn, In₂ at 1.6 Å", "the potential has no spin, and was given Y in place of Tm"], "other_endings": ["in the same DFT with SrHfO₃ ending in O₂, O at 0.9 Å, Sr₂Hf₂ at 1.3 Å, O at 1.7 Å, which ranks 0.17 J/m² behind: electron barrier 1.05 eV, hole barrier 4.69 eV, dipole +1.23 eV and work of separation 1.39 J/m², with a bare ionisation energy of 7.18 eV for SrHfO₃ and Tm–O nearest across (its joined cell's furthest atom, of O, moved 0.68 Å)", "in the same DFT with TmIn₃ ending in In₂, TmIn at 1.6 Å, which ranks 0.68 J/m² behind: electron barrier 1.62 eV, hole barrier 4.12 eV, dipole +0.82 eV and work of separation 1.00 J/m², with a bare work function of 4.12 eV for TmIn₃ and Tm–O nearest across (its joined cell's furthest atom, of Tm, moved 1.06 Å)"], "bonding": "shortest distance across 2.08 Å (Tm–O, the film's atom first); contacts within 1.17 times their covalent radii and 0.7 Å of both atoms' shortest: Tm–O 5.3 per nm² at 2.08–2.39 Å, In–Hf 3.2 per nm² at 3.25–3.42 Å, In–Sr 3.2 per nm² at 3.45–3.49 Å", "structure": {"cell_A": [[0.0, 8.146, 0.0], [-11.558, 0.0, 0.0], [0.0, 0.0, 46.08]], "symbols": "O O O Sr Hf Hf Sr O O O O O O Sr Hf Hf Sr O O O O O O Sr Hf Hf Sr O O O O O O Sr Hf Hf Sr O O O O O O Sr Hf Hf Sr O O O O O O Sr Hf Hf Sr O O O O O O Sr Hf Hf Sr O O O O O O Sr Hf Hf Sr O O O O O O Sr Hf Hf Sr O O O O O O Sr Hf Hf Sr O O O O O O Sr Hf Hf Sr O O O O O O Sr Hf Hf Sr O O O O O O Sr Hf Hf Sr O O O O O O Sr Hf Hf Sr O O O In In Tm In In In Tm In In In Tm In In In Tm In In In Tm In In In Tm In In In Tm In In In Tm In In In Tm In In In Tm In In In Tm In In In Tm In", "substrate_atoms": 140, "positions_from_the_learned_potential_A": [[-1.94, 0.05, 6.9], [-3.91, 3.99, 7.01], [-5.7, 6.12, 7.6], [-2.87, 2.06, 7.93], [-6.09, 8.09, 7.94], [-5.56, 4.11, 8.02], [-2.97, 6.14, 7.83], [-0.09, 2.03, 8.1], [-1.69, 4.31, 9.12], [-1.37, 7.78, 9.52], [-4.65, 4.25, 9.74], [-4.31, 7.96, 9.32], [-2.93, 2.04, 10.46], [-0.06, 6.14, 10.85], [-2.91, 0.0, 10.84], [-2.85, 4.07, 10.82], [-5.67, 2.03, 10.83], [-2.9, 6.1, 11.23], [-1.26, 3.78, 12.11], [-1.26, 0.29, 12.11], [-4.15, 3.78, 12.47], [-4.15, 0.29, 12.47], [-5.7, 6.11, 13.34], [-2.75, 2.04, 13.7], [-5.78, 0.0, 13.73], [-5.78, 4.07, 13.73], [-3.03, 6.11, 13.76], [-0.08, 2.04, 14.12], [-1.63, 4.36, 14.99], [-1.63, 7.85, 14.99], [-4.52, 4.36, 15.35], [-4.52, 7.85, 15.35], [-2.97, 2.04, 16.22], [-0.14, 6.11, 16.58], [-2.89, 0.0, 16.61], [-2.89, 4.07, 16.61], [-5.64, 2.04, 16.64], [-2.81, 6.11, 17.0], [-1.26, 3.78, 17.87], [-1.26, 0.29, 17.87], [-4.15, 3.78, 18.23], [-4.15, 0.29, 18.23], [-5.7, 6.11, 19.1], [-2.75, 2.04, 19.46], [-5.78, 0.0, 19.49], [-5.78, 4.07, 19.49], [-3.03, 6.11, 19.52], [-0.08, 2.04, 19.88], [-1.63, 4.36, 20.75], [-1.63, 7.85, 20.75], [-4.52, 4.33, 21.16], [-4.52, 7.87, 21.14], [-2.92, 2.04, 22.02], [-0.09, 6.09, 22.33], [-2.88, 0.0, 22.36], [-2.88, 4.07, 22.37], [-5.7, 2.06, 22.42], [-2.75, 6.11, 22.71], [-1.15, 3.78, 23.62], [-1.31, 0.25, 23.74], [-4.06, 3.86, 24.1], [-4.09, 0.32, 24.0], [-5.33, 6.17, 25.0], [-2.71, 2.03, 25.15], [-5.76, 0.05, 25.19], [-5.84, 4.13, 25.21], [-2.89, 6.11, 25.13], [-0.19, 1.97, 25.8], [-1.84, 4.18, 26.29], [-7.29, 7.75, 26.38], [-7.72, 0.05, 6.9], [-9.69, 3.99, 7.01], [-11.48, 6.12, 7.6], [-8.65, 2.06, 7.93], [-0.31, 8.09, 7.94], [-11.34, 4.11, 8.02], [-8.75, 6.14, 7.83], [-5.87, 2.03, 8.1], [-7.47, 4.31, 9.12], [-7.15, 7.78, 9.52], [-10.43, 4.25, 9.74], [-10.09, 7.96, 9.32], [-8.71, 2.04, 10.46], [-5.84, 6.14, 10.85], [-8.69, 0.0, 10.84], [-8.63, 4.07, 10.82], [-11.45, 2.03, 10.83], [-8.68, 6.1, 11.23], [-7.04, 3.78, 12.11], [-7.04, 0.29, 12.11], [-9.93, 3.78, 12.47], [-9.93, 0.29, 12.47], [-11.48, 6.11, 13.34], [-8.53, 2.04, 13.7], [0.0, 0.0, 13.73], [0.0, 4.07, 13.73], [-8.81, 6.11, 13.76], [-5.86, 2.04, 14.12], [-7.41, 4.36, 14.99], [-7.41, 7.85, 14.99], [-10.3, 4.36, 15.35], [-10.3, 7.85, 15.35], [-8.75, 2.04, 16.22], [-5.92, 6.11, 16.58], [-8.67, 0.0, 16.61], [-8.67, 4.07, 16.61], [-11.42, 2.04, 16.64], [-8.59, 6.11, 17.0], [-7.04, 3.78, 17.87], [-7.04, 0.29, 17.87], [-9.93, 3.78, 18.23], [-9.93, 0.29, 18.23], [-11.48, 6.11, 19.1], [-8.53, 2.04, 19.46], [0.0, 0.0, 19.49], [0.0, 4.07, 19.49], [-8.81, 6.11, 19.52], [-5.86, 2.04, 19.88], [-7.41, 4.36, 20.75], [-7.41, 7.85, 20.75], [-10.31, 4.27, 21.16], [-10.29, 7.91, 21.1], [-8.57, 2.05, 22.06], [-5.89, 6.13, 22.35], [-8.66, 8.14, 22.33], [-8.69, 4.08, 22.4], [-11.42, 2.02, 22.37], [-8.79, 6.12, 22.72], [-6.96, 4.16, 23.58], [-6.99, 0.04, 23.57], [-9.88, 3.71, 24.12], [-10.01, 0.36, 23.89], [-11.44, 6.06, 24.92], [-8.57, 1.83, 25.45], [-11.45, 8.09, 25.23], [-0.03, 3.99, 25.32], [-8.81, 6.17, 25.23], [-6.1, 2.11, 25.2], [-7.2, 4.77, 26.54], [-10.01, 0.1, 26.58], [-7.83, 1.21, 39.18], [-5.84, 4.02, 39.17], [-4.91, 1.25, 37.61], [-6.83, 6.69, 37.96], [-5.85, 4.0, 36.05], [-7.81, 1.24, 36.06], [-6.83, 6.69, 34.46], [-4.9, 1.26, 34.46], [-7.81, 1.25, 32.78], [-5.89, 3.96, 32.84], [-4.94, 1.21, 31.3], [-6.85, 6.68, 31.24], [-5.72, 3.8, 29.54], [-7.79, 1.34, 29.42], [-6.81, 6.41, 27.98], [-4.56, 1.17, 27.99], [-0.13, 3.92, 39.18], [-9.69, 6.74, 39.17], [-8.76, 3.97, 37.61], [-10.69, 1.26, 37.96], [-9.7, 6.71, 36.05], [-0.1, 3.95, 36.06], [-10.68, 1.26, 34.46], [-8.75, 3.98, 34.46], [-0.05, 4.01, 32.94], [-9.71, 6.69, 32.8], [-8.71, 3.99, 31.22], [-10.64, 1.28, 31.3], [-9.74, 6.77, 29.53], [-0.15, 3.97, 29.94], [-10.92, 1.42, 28.04], [-9.41, 4.16, 27.99], [-3.98, 6.64, 39.18], [-1.98, 1.31, 39.17], [-1.05, 6.68, 37.61], [-2.98, 3.97, 37.96], [-2.0, 1.28, 36.05], [-3.96, 6.67, 36.06], [-2.97, 3.98, 34.46], [-1.05, 6.69, 34.46], [-3.95, 6.69, 32.84], [-2.01, 1.27, 32.86], [-1.06, 6.72, 31.27], [-3.04, 3.99, 31.37], [-2.06, 1.33, 29.77], [-3.99, 6.68, 29.58], [-2.7, 4.06, 28.23], [-1.36, 7.11, 28.07]], "relaxed_positions_A": [[-1.94, 0.05, 6.9], [-3.91, 3.99, 7.01], [-5.7, 6.12, 7.6], [-2.87, 2.06, 7.93], [-6.09, 8.09, 7.94], [-5.56, 4.11, 8.02], [-2.97, 6.14, 7.83], [-0.09, 2.03, 8.1], [-1.69, 4.31, 9.12], [-1.37, 7.78, 9.52], [-4.65, 4.25, 9.74], [-4.31, 7.96, 9.32], [-2.93, 2.04, 10.46], [-0.06, 6.14, 10.85], [-2.91, 0.0, 10.84], [-2.85, 4.07, 10.82], [-5.67, 2.03, 10.83], [-2.9, 6.1, 11.23], [-1.26, 3.78, 12.11], [-1.26, 0.29, 12.11], [-4.15, 3.78, 12.47], [-4.15, 0.29, 12.47], [-5.7, 6.11, 13.34], [-2.75, 2.04, 13.7], [-5.78, 0.0, 13.73], [-5.78, 4.07, 13.73], [-3.03, 6.11, 13.76], [-0.08, 2.04, 14.12], [-1.63, 4.36, 14.99], [-1.63, 7.85, 14.99], [-4.52, 4.36, 15.35], [-4.52, 7.85, 15.35], [-2.97, 2.04, 16.22], [-0.14, 6.11, 16.58], [-2.89, 0.0, 16.61], [-2.89, 4.07, 16.61], [-5.64, 2.04, 16.64], [-2.81, 6.11, 17.0], [-1.26, 3.78, 17.87], [-1.26, 0.29, 17.87], [-4.15, 3.78, 18.23], [-4.15, 0.29, 18.23], [-5.7, 6.11, 19.1], [-2.75, 2.04, 19.46], [-5.78, 0.0, 19.49], [-5.78, 4.07, 19.49], [-3.03, 6.11, 19.52], [-0.08, 2.04, 19.88], [-1.63, 4.36, 20.75], [-1.63, 7.85, 20.75], [-4.51, 4.35, 21.13], [-4.51, 7.86, 21.11], [-2.92, 2.04, 21.98], [-0.09, 6.08, 22.34], [-2.89, 0.01, 22.36], [-2.88, 4.07, 22.38], [-5.7, 2.08, 22.46], [-2.75, 6.11, 22.71], [-1.17, 3.77, 23.62], [-1.31, 0.28, 23.73], [-4.08, 3.82, 24.05], [-4.11, 0.33, 23.99], [-5.34, 6.16, 24.93], [-2.71, 2.03, 25.18], [-5.79, 0.05, 25.18], [-5.84, 4.13, 25.23], [-2.92, 6.13, 25.15], [-0.18, 1.98, 25.81], [-1.89, 4.18, 26.27], [-7.29, 7.7, 26.37], [-7.72, 0.05, 6.9], [-9.69, 3.99, 7.01], [-11.48, 6.12, 7.6], [-8.65, 2.06, 7.93], [-0.31, 8.09, 7.94], [-11.34, 4.11, 8.02], [-8.75, 6.14, 7.83], [-5.87, 2.03, 8.1], [-7.47, 4.31, 9.12], [-7.15, 7.78, 9.52], [-10.43, 4.25, 9.74], [-10.09, 7.96, 9.32], [-8.71, 2.04, 10.46], [-5.84, 6.14, 10.85], [-8.69, 0.0, 10.84], [-8.63, 4.07, 10.82], [-11.45, 2.03, 10.83], [-8.68, 6.1, 11.23], [-7.04, 3.78, 12.11], [-7.04, 0.29, 12.11], [-9.93, 3.78, 12.47], [-9.93, 0.29, 12.47], [-11.48, 6.11, 13.34], [-8.53, 2.04, 13.7], [0.0, 0.0, 13.73], [0.0, 4.07, 13.73], [-8.81, 6.11, 13.76], [-5.86, 2.04, 14.12], [-7.41, 4.36, 14.99], [-7.41, 7.85, 14.99], [-10.3, 4.36, 15.35], [-10.3, 7.85, 15.35], [-8.75, 2.04, 16.22], [-5.92, 6.11, 16.58], [-8.67, 0.0, 16.61], [-8.67, 4.07, 16.61], [-11.42, 2.04, 16.64], [-8.59, 6.11, 17.0], [-7.04, 3.78, 17.87], [-7.04, 0.29, 17.87], [-9.93, 3.78, 18.23], [-9.93, 0.29, 18.23], [-11.48, 6.11, 19.1], [-8.53, 2.04, 19.46], [0.0, 0.0, 19.49], [0.0, 4.07, 19.49], [-8.81, 6.11, 19.52], [-5.86, 2.04, 19.88], [-7.41, 4.36, 20.75], [-7.41, 7.85, 20.75], [-10.31, 4.29, 21.13], [-10.29, 7.9, 21.08], [-8.6, 2.04, 22.03], [-5.89, 6.12, 22.36], [-8.67, 8.14, 22.34], [-8.69, 4.08, 22.41], [-11.41, 2.02, 22.39], [-8.81, 6.11, 22.7], [-6.97, 4.15, 23.58], [-7.0, 0.04, 23.55], [-9.92, 3.7, 24.08], [-10.01, 0.34, 23.88], [-11.45, 6.05, 24.9], [-8.6, 1.85, 25.46], [-11.47, 8.09, 25.23], [-0.06, 4.01, 25.33], [-8.83, 6.15, 25.23], [-6.15, 2.1, 25.16], [-7.19, 4.8, 26.51], [-10.02, 0.12, 26.57], [-7.86, 1.24, 39.05], [-5.87, 4.05, 39.05], [-4.94, 1.28, 37.48], [-6.86, 6.72, 37.83], [-5.88, 4.03, 35.93], [-7.84, 1.26, 35.93], [-6.86, 6.72, 34.34], [-4.93, 1.29, 34.34], [-7.85, 1.28, 32.64], [-5.9, 4.02, 32.71], [-4.97, 1.24, 31.19], [-6.92, 6.74, 31.15], [-5.81, 3.85, 29.52], [-7.84, 1.32, 29.36], [-6.87, 6.38, 27.95], [-4.67, 1.3, 27.97], [-0.16, 3.95, 39.05], [-9.72, 6.77, 39.05], [-8.79, 4.0, 37.48], [-10.72, 1.29, 37.83], [-9.73, 6.74, 35.93], [-0.14, 3.98, 35.93], [-10.71, 1.29, 34.34], [-8.78, 4.0, 34.34], [-0.12, 4.01, 32.77], [-9.72, 6.72, 32.68], [-8.76, 4.03, 31.13], [-10.65, 1.31, 31.19], [-9.81, 6.77, 29.47], [-0.2, 4.01, 29.78], [-10.92, 1.4, 27.98], [-9.46, 4.15, 27.97], [-4.01, 6.67, 39.05], [-2.01, 1.34, 39.05], [-1.09, 6.71, 37.48], [-3.01, 4.0, 37.83], [-2.03, 1.31, 35.93], [-3.99, 6.7, 35.93], [-3.01, 4.0, 34.34], [-1.08, 6.72, 34.34], [-4.01, 6.72, 32.68], [-2.03, 1.32, 32.69], [-1.07, 6.78, 31.18], [-3.06, 4.05, 31.27], [-2.12, 1.37, 29.61], [-4.0, 6.74, 29.41], [-2.77, 4.1, 28.15], [-1.3, 7.08, 28.05]], "largest_force_eV_per_A": 0.021}, "notes_on_the_results": {"warnings": ["SrHfO₃'s bare levels, and so the dipole, are those of its partly filled plane, and may be far from a real surface's. So may the line-up, where the crystals hardly bond.", "The joined cell has rearranged, moving an atom of O in SrHfO₃ by 2.8 Å, and another search could end elsewhere."]}, "run_times": ["structure search with the learned potential PET-MAD and D3 (188 atoms): 581 s on 16 vCPUs (AMD EPYC).", "r²SCAN+rVV10 potentials and edges of a bulk crystal in our DFT code (20 atoms): 13 s on 16 vCPUs (AMD EPYC).", "HSE06 band edges of a bulk crystal in our DFT code (20 atoms): 32 s on 60 vCPUs (AMD EPYC).", "r²SCAN+rVV10 relaxation of a slab in our DFT code, 8 runs (48 to 188 atoms): 66 to 3,973 s each on 16 vCPUs (Intel Xeon).", "r²SCAN+rVV10 single point of a slab in our DFT code, 3 runs (188 atoms): 406 to 724 s each on 60 vCPUs (Intel Xeon).", "r²SCAN+rVV10 single point of a slab in our DFT code, 4 runs (48 to 140 atoms): 49 to 732 s each on 16 vCPUs (Intel Xeon)."]}